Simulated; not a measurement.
{"property": "how strain changes a point defect's energies", "host": "monoclinic HfO2", "formula": "HfO2", "defect": "F on a site of O paired with F on a site of O", "symbol": "F_O–F_O", "method": "Plane-wave PAW DFT, in a supercell of 144 sites with one k-point away from Γ, Gaussian smearing of 0.01 eV and no symmetry, at 0 K and without vibrations, dispersion or spin–orbit coupling. Each charge starts from its own lowest site, structure and spin, which a search of many sites, rebonded shapes and random moves had found in r²SCAN and HSE06, without strain and with an older build. HSE06 relaxed the atoms to 0.005 eV/Å without strain, and to 0.01 at each strain of the series. DD-r²SCAN and r²SCAN each moved the atoms again, without strain. Each method has its own lattice and elastic constants, and its cutoff's middle is 510 eV in HSE06, 570 eV in DD-r²SCAN and 570 eV in r²SCAN. DD-r²SCAN is a dielectric-dependent global hybrid on r²SCAN, whose 22.0% of exact exchange is the inverse of r²SCAN's optical permittivity. Each relaxed cell was searched for lower electronic states, with an open shell's net spin held. A strained one starts from the unstrained structure and magnetic order, so another form may come lower under strain. Dipoles come from the stress less the perfect supercell's, averaged over the defect's own symmetry. Charged formation energies have Kumagai and Oba's correction, with r²SCAN's static permittivity and its slope in the strain. Their dipoles take the band edge's own slope, in place of the program's estimated offset.", "known_error": "Against measurements, and as a share of their mean size, HSE06 missed the volumes of 12 dopants in Si, Ge, GaAs and diamond by 20% on average, the pressure shifts of 16 levels in Si, Ge, GaAs and InP by 19%, and the traceless dipoles of 6 defects in Si and diamond by 26%, with every clear sign right. Most of those levels' shifts are largely the band's own. No other host was checked, and so no oxide or nitride.", "definitions": "Strain and stress are positive in tension. The conventional cell's a lies along x and its b in the plane of x and y, and tensors are listed as xx, yy, zz, yz, xz and xy. The elastic dipole is minus the formation energy's slope in the strain, with the atoms' chemical potentials fixed. The relaxation volume is that energy's slope in the pressure, where 1 Å³ is 6.24 meV/GPa. It's the crystal's change of volume at a fixed number of sites. An atom's listed neighbours are only its nearest, and may leave out bonds that are over about a tenth longer. A charged defect's values depend on where its electrons go, and have the Fermi level tied to the valence band's top unless they name the conduction band. Where a strain splits either edge, dipoles and slopes take its mean, while the series takes the highest valence state and the lowest conduction one. Under biaxial strain the crystal is a film on the named plane with a free face, and under uniaxial stress a bar along the named direction with free sides, both by linear elasticity. The values hold only for the printed form and its copies under the host's symmetry. Any form on an unlike site or along an unlike bond wasn't strained, though it can lie close in energy and have slopes of the other sign.", "notes": ["At the charge +2: In the search this pair lay above its separated parts at every Fermi level, so it isn't bound, and would last only while they can't move.", "By the search it can also take the charge -2, at which it wasn't strained.", "All the methods share a supercell and k-point that needn't have the host's symmetry. Where an unpaired electron has nearly equal orbitals to choose from, that can pick one or turn the dipole."], "host_crystal": {"space_group": "P2_1/c", "a_b_c_Å": {"HSE06": [5.127, 5.174, 5.302], "DD-r²SCAN": [5.102, 5.164, 5.274], "r²SCAN": [5.113, 5.182, 5.295]}, "β_in_HSE06_degrees": 99.6, "volume_per_atom_Å3": {"HSE06": 11.56, "DD-r²SCAN": 11.42, "r²SCAN": 11.53}, "bulk_modulus_GPa": {"HSE06": 209, "DD-r²SCAN": 202, "r²SCAN": 195}, "elastic_constants_in_HSE06_GPa": {"C11": 358, "C12": 180, "C13": 107, "C15": 45, "C22": 421, "C23": 174, "C25": -9, "C33": 305, "C35": 2, "C44": 97, "C46": -11, "C55": 101, "C66": 141}, "band_gap_eV": {"HSE06": 5.72, "DD-r²SCAN": 6.59, "r²SCAN": 4.59}, "gap_under_pressure_meV_per_GPa": {"HSE06": 0.4, "DD-r²SCAN": 7.8, "r²SCAN": 5.4}, "dipole_to_add_per_unit_charge_for_the_conduction_band_in_HSE06_eV": [0.9, 1.7, -2.1, 0.0, -2.7, 0.0]}, "states": [{"charge": 2, "net_spin_μB": 0, "structure_in_HSE06": {"point_group_within_0.1_Å": "1", "in_words": "One F has 2 Hf at 2.17 Å, 1 Hf at 2.33 Å and 2 O at 2.49 to 2.58 Å, and lies on a site of O, which in the perfect crystal has 3 neighbours at a mean 2.08 Å. One F has 3 Hf at 2.16 to 2.29 Å and 2 O at 2.47 to 2.52 Å, and lies on a site of O, which in the perfect crystal has 3 neighbours at a mean 2.08 Å.", "nearest_atoms_Å": ["F 0.20 0.41 -1.26", "F -0.20 -0.37 1.26", "Hf 1.57 -1.56 1.56", "Hf 2.01 1.57 -1.06", "Hf -1.10 -1.23 -0.66", "Hf -1.53 1.18 2.04", "Hf -0.60 1.14 -3.32", "O -2.47 0.04 0.37", "O -2.04 -0.06 -2.26", "O 0.70 -2.11 -0.33", "O 1.14 2.15 -2.91"]}, "Bader_charges_and_volumes_in_HSE06": "F -0.81 e and 11.6 Å³; F -0.81 e and 11.5 Å³; the perfect host's Hf +2.77 e and 9.8 Å³; the perfect host's O -1.39 e and 12.5 Å³", "elastic_dipole_eV": {"HSE06": [-2.2, 4.8, 4.5, 0.0, 2.2, 0.1], "DD-r²SCAN": [-3.6, 4.8, 2.2, 0.0, 2.5, 0.1], "r²SCAN": [-2.9, 4.8, 2.5, 0.0, 2.3, 0.1]}, "relaxation_volume_Å3": {"HSE06": 1.1, "DD-r²SCAN": -0.6, "r²SCAN": -0.1}, "relaxation_volume_with_the_Fermi_level_at_the_conduction_band_Å3": {"HSE06": 1.2, "DD-r²SCAN": 1.9, "r²SCAN": 1.6}, "slopes_of_the_formation_energy": {"meV_per_%_of_biaxial_strain": {"(0 0 1)": {"HSE06": 22, "DD-r²SCAN": 16, "r²SCAN": 13}}, "meV_per_%_of_strain_under_uniaxial_stress": {"[1 0 0]": {"HSE06": 56, "DD-r²SCAN": 69, "r²SCAN": 62}}}}, {"charge": 0, "net_spin_μB": 0, "structure_in_HSE06": {"point_group_within_0.1_Å": "1", "in_words": "One F lies between the sites, with 3 Hf at 2.20 to 2.30 Å, 1 F at 2.27 Å and 3 O at 2.54 to 2.56 Å. One F has 2 Hf at 2.16 to 2.19 Å, 1 F at 2.27 Å, 2 O at 2.50 to 2.53 Å and 1 Hf at 2.58 Å, and lies 0.69 Å from a site of O, which in the perfect crystal has 3 neighbours at a mean 2.08 Å. A site of O, which in the perfect crystal has 3 neighbours at a mean 2.08 Å, is empty, with 2 Hf at 1.87 to 1.93 Å and 1 Hf at 2.17 Å from its middle.", "nearest_atoms_Å": ["F 0.06 0.66 0.00", "F -0.36 -0.92 1.57", "Hf 1.85 1.31 -1.30", "Hf -0.85 -1.11 -0.95", "Hf 1.65 -1.67 1.39", "Hf -0.43 0.94 -3.51", "Hf -1.31 1.04 1.78", "O 0.48 -3.23 2.02", "O 0.40 2.09 2.10", "O -2.38 -0.08 0.14", "O -0.62 0.40 3.71", "O 0.88 2.98 -0.60"]}, "Bader_charges_and_volumes_in_HSE06": "F -0.84 e and 10.6 Å³; F -0.81 e and 10.8 Å³", "elastic_dipole_eV": {"HSE06": [-5.8, 1.7, -1.5, 0.3, 4.4, -2.4], "DD-r²SCAN": [-6.2, 0.4, -1.0, 0.5, 4.6, -2.5], "r²SCAN": [-5.4, 0.9, -1.1, 0.4, 4.2, -2.3]}, "relaxation_volume_Å3": {"HSE06": -2.8, "DD-r²SCAN": -3.4, "r²SCAN": -3.1}, "slopes_of_the_formation_energy": {"meV_per_%_of_biaxial_strain": {"(0 0 1)": {"HSE06": 43, "DD-r²SCAN": 61, "r²SCAN": 48}}, "meV_per_%_of_strain_under_uniaxial_stress": {"[1 0 0]": {"HSE06": 84, "DD-r²SCAN": 86, "r²SCAN": 79}}}}, {"charge": -1, "net_spin_μB": 1, "structure_in_HSE06": {"point_group_within_0.04_Å": "1", "in_words": "One F has 2 Hf at 2.17 Å, 1 F at 2.29 Å and 2 O at 2.45 to 2.46 Å, and lies 0.94 Å from a site of O, which in the perfect crystal has 3 neighbours at a mean 2.08 Å. One F lies between the sites, with 3 Hf at 2.24 to 2.33 Å, 1 F at 2.29 Å and 3 O at 2.54 to 2.63 Å. A site of O, which in the perfect crystal has 3 neighbours at a mean 2.08 Å, is empty, with 2 Hf at 1.80 to 1.88 Å and 1 Hf at 2.12 Å from its middle. The host's other largest moves are Hf by 0.32 Å. The largest moments, in μB, are 0.36 on Hf and 0.21 on Hf.", "nearest_atoms_Å": ["F -0.45 -0.92 1.68", "F 0.20 0.52 0.03", "Hf -0.84 -0.99 -1.25", "Hf 1.81 1.37 -1.42", "Hf -0.48 0.94 -3.62", "Hf 1.56 -1.59 1.24", "Hf -1.34 1.06 1.65", "O 0.46 -3.20 1.85", "O -0.70 0.52 3.65", "O 0.34 2.15 1.98", "O 2.67 -0.05 0.00", "O -2.37 -0.04 -0.01"]}, "Bader_charges_and_volumes_in_HSE06": "F -0.82 e and 10.8 Å³; F -0.85 e and 10.6 Å³", "elastic_dipole_eV": {"HSE06": [-1.5, 1.2, -1.1, 1.8, 3.3, -3.1], "DD-r²SCAN": [-0.9, -0.5, 0.4, 2.3, 3.5, -3.1], "r²SCAN": [-0.9, 0.1, 0.2, 1.9, 3.3, -3.0]}, "relaxation_volume_Å3": {"HSE06": -1.2, "DD-r²SCAN": -0.9, "r²SCAN": -0.8}, "relaxation_volume_with_the_Fermi_level_at_the_conduction_band_Å3": {"HSE06": -1.3, "DD-r²SCAN": -2.1, "r²SCAN": -1.7}, "slopes_of_the_formation_energy": {"meV_per_%_of_biaxial_strain": {"(0 0 1)": {"HSE06": 4, "DD-r²SCAN": 27, "r²SCAN": 20}}, "meV_per_%_of_strain_under_uniaxial_stress": {"[1 0 0]": {"HSE06": 35, "DD-r²SCAN": 25, "r²SCAN": 26}}}}], "levels": [{"transition": "(+2/0)", "above_the_valence_band_eV": {"HSE06": 5.23, "DD-r²SCAN": 5.71, "r²SCAN": 4.42}, "growth_of_its_distance_from_the_valence_band_meV_per_GPa": {"HSE06": -12, "DD-r²SCAN": -9, "r²SCAN": -9}, "growth_of_its_distance_from_the_conduction_band_meV_per_GPa": {"HSE06": 12, "DD-r²SCAN": 17, "r²SCAN": 15}}, {"transition": "(0/-1)", "notes": ["In r²SCAN it lies outside the gap."], "above_the_valence_band_eV": {"HSE06": 5.49, "DD-r²SCAN": 6.0, "r²SCAN": 4.65}, "growth_of_its_distance_from_the_valence_band_meV_per_GPa": {"HSE06": 10, "DD-r²SCAN": 16, "r²SCAN": 14}, "growth_of_its_distance_from_the_conduction_band_meV_per_GPa": {"HSE06": -9, "DD-r²SCAN": -8, "r²SCAN": -9}}], "agreement_of_the_methods": "Each of the defect's volumes and slopes has 3 methods. Of the 15 that aren't close to zero, they differ on the sign of 1 (the volume of the charge +2), and their range is a median 30% of the largest size. They agree on the order of the charges' volumes.", "series_in_HSE06": {"hydrostatic_pressure": {"volume_change_%": [-1.5, 0.0, 1.5], "pressure_GPa": [3.05, 0.0, -3.16], "band_gap_eV": [5.732, 5.718, 5.723], "charge_+2": {"change_in_formation_energy_meV": [6, 0, -41], "the_same_at_the_conduction_band_meV": [33, 0, -31], "mean_distance_from_F_to_its_3_nearest_Hf_Å": [2.208, 2.218, 2.228]}, "charge_0": {"change_in_formation_energy_meV": [-54, 0, 50], "mean_distance_from_F_to_its_3_nearest_Hf_Å": [2.251, 2.263, 2.276], "mean_distance_from_F_to_its_2_nearest_Hf_Å": [2.169, 2.173, 2.178]}, "charge_-1": {"change_in_formation_energy_meV": [-16, 0, 29], "mean_distance_from_F_to_its_2_nearest_Hf_Å": [2.173, 2.17, 2.168], "mean_distance_from_F_to_its_3_nearest_Hf_Å": [2.281, 2.288, 2.296]}, "(+2/0)_above_the_valence_band_eV": [5.201, 5.231, 5.276], "(0/-1)_above_the_valence_band_eV": [5.525, 5.487, 5.466]}, "biaxial_strain_on_(0 0 1)": {"strain_%": [-2.0, -1.0, 0.0, 1.0, 2.0], "stress_GPa": [-8.91, -4.41, 0.0, 4.24, 8.28], "volume_change_per_unit_strain": 1.08, "band_gap_eV": [5.882, 5.782, 5.718, 5.67, 5.63], "rise_of_the_valence_top_beyond_its_mean_slope_meV": [-37, -8, 0, -7, -28], "charge_+2": {"change_in_formation_energy_meV": [-127, -40, 0, 8, -17], "the_same_at_the_conduction_band_meV": [200, 87, 0, -89, -193], "mean_distance_from_F_to_its_3_nearest_Hf_Å": [2.197, 2.207, 2.218, 2.228, 2.239]}, "charge_0": {"change_in_formation_energy_meV": [-80, -44, 0, 39, 66], "mean_distance_from_F_to_its_3_nearest_Hf_Å": [2.243, 2.253, 2.263, 2.275, 2.29], "mean_distance_from_F_to_its_2_nearest_Hf_Å": [2.132, 2.151, 2.173, 2.198, 2.225]}, "charge_-1": {"change_in_formation_energy_meV": [12, -3, 0, 8, 12], "mean_distance_from_F_to_its_2_nearest_Hf_Å": [2.143, 2.155, 2.17, 2.187, 2.206], "mean_distance_from_F_to_its_3_nearest_Hf_Å": [2.269, 2.28, 2.288, 2.298, 2.307]}, "(+2/0)_above_the_valence_band_eV": [5.254, 5.229, 5.231, 5.246, 5.272], "(0/-1)_above_the_valence_band_eV": [5.579, 5.528, 5.487, 5.456, 5.434]}, "uniaxial_stress_along_[1 0 0]": {"strain_%": [-1.0, 0.0, 1.0], "stress_GPa": [-2.48, 0.0, 2.59], "volume_change_per_unit_strain": 0.49, "band_gap_eV": [5.737, 5.718, 5.7], "charge_+2": {"change_in_formation_energy_meV": [-59, 0, 50], "the_same_at_the_conduction_band_meV": [-21, 0, 13], "mean_distance_from_F_to_its_3_nearest_Hf_Å": [2.216, 2.218, 2.22]}, "charge_0": {"change_in_formation_energy_meV": [-84, 0, 82], "mean_distance_from_F_to_its_3_nearest_Hf_Å": [2.255, 2.263, 2.272], "mean_distance_from_F_to_its_2_nearest_Hf_Å": [2.166, 2.173, 2.182]}, "charge_-1": {"change_in_formation_energy_meV": [-35, 0, 37], "mean_distance_from_F_to_its_2_nearest_Hf_Å": [2.167, 2.17, 2.175], "mean_distance_from_F_to_its_3_nearest_Hf_Å": [2.278, 2.288, 2.3]}, "(+2/0)_above_the_valence_band_eV": [5.218, 5.231, 5.247], "(0/-1)_above_the_valence_band_eV": [5.536, 5.487, 5.442]}}, "run_times": ["HSE06 relaxation and search for lower states of the perfect supercell, in the DFT code (144 atoms): 42 s on one H200.", "HSE06 relaxation and search for lower states, in the DFT code (144 atoms): 40 s on one H100.", "HSE06 relaxations and searches for lower states under strain of the perfect supercell, in the DFT code, 2 runs (144 atoms): 76 to 92 s each on one H200.", "HSE06 relaxations and searches for lower states under strain of the perfect supercell, in the DFT code (144 atoms): 138 s on one H100.", "HSE06 relaxations and searches for lower states under strain, in the DFT code, 3 runs (144 atoms): 263 to 336 s each on one H200.", "HSE06 relaxation and search for lower states, in the DFT code, 2 runs (144 atoms): 51 to 53 s each on one H200.", "DD-r²SCAN relaxation and search for lower states of the perfect supercell, in the DFT code (144 atoms): 56 s on one H200.", "DD-r²SCAN relaxation and search for lower states, in the DFT code, 2 runs (144 atoms): 58 to 78 s each on one H200.", "DD-r²SCAN relaxation and search for lower states, in the DFT code (144 atoms): 91 s on one H100.", "r²SCAN relaxation and search for lower states of the perfect supercell, in the DFT code (144 atoms): 178 s on 16 vCPUs (AMD EPYC).", "r²SCAN relaxation and search for lower states, in the DFT code, 3 runs (144 atoms): 128 to 323 s each on 16 vCPUs (AMD EPYC)."]}